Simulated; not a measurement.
{"formula": "Sc4Ir3Pt", "space_group": "P4/mmm", "property": "plasma frequency and Fermi velocity", "method": {"name": "r²SCAN", "program": "The DFT code and BoltzTraP2 26.3.1", "known_error": "In our tests on 28 metals, its plasma frequencies missed the measured ones by 13% in the median and were mostly too high, most of all in the magnets Fe and FeSn, at 1.7 and 2.6 times the measured."}, "notes": ["BoltzTraP2 interpolated the bands from 390 irreducible k-points. The sums over the Fermi surface are at 300 K, without spin–orbit coupling. The plasma frequency is Drude's, unscreened. All electrons are taken to have one mean free path λ, which isn't calculated. Correlations that make electrons heavier are left out."], "values": {"plasma_frequency_eV": 5.09, "rms_fermi_velocity_1e5_m_per_s": 7.28, "resistivity_times_mean_free_path_1e-16_ohm_m2": 15.0, "lowest_plasma_frequency_eV": 3.42, "highest_plasma_frequency_eV": 7.37, "resistivity_times_mean_free_path_along_best_axis_1e-16_ohm_m2": 7.73, "resistivity_times_mean_free_path_along_worst_axis_1e-16_ohm_m2": 28.1}, "structure": {"cell": {"a": 3.175, "c": 13.378}, "sites": [["Sc", "2g", 0, 0, 0.1232], ["Sc", "2g", 0, 0, 0.3707], ["Ir", "1c", 0.5, 0.5, 0], ["Ir", "2h", 0.5, 0.5, 0.2483], ["Pt", "1d", 0.5, 0.5, 0.5]], "relaxed_in": "r²SCAN", "starting_structure": "a guess, made by putting other elements into another crystal's structure, and relaxing or resizing it with learned potentials"}, "ground_state": {"method": "r²SCAN", "program": "dft", "energy_above_hull_meV_per_atom": 9, "magnetic_order": "none"}, "notes_on_the_results": {"notes": ["The plasma frequency is 3.42 eV in the ab plane and 7.37 along c, with a root mean square of 5.09. On their own k-mesh, these sums have 0.31 states per eV and atom at the Fermi level.", "The resistivity times λ is 28.1 × 10⁻¹⁶ Ω m² in the ab plane and 7.73 along c, with a harmonic mean of 15.0."]}, "run_times": {"this_property": ["r²SCAN single point with band energies, 2 runs (8 atoms, 324 k-points): 16 s (bands at 77 k-points) and 18 s (bands at 162 k-points) on 4 vCPUs (AMD EPYC).", "r²SCAN single point with band energies, 3 runs (8 atoms, 324 k-points): from 10 s (bands at 390 k-points) to 12 s (bands at 320 k-points) on 16 vCPUs (AMD EPYC), summing to 32 s.", "BoltzTraP2, band interpolation and Boltzmann transport, 3 runs (8 atoms, 8 bands): from 17 s (77 irreducible k-points) to 20 s (162 irreducible k-points) on 4 vCPUs (AMD EPYC), summing to 54 s.", "Together these used 14 vCPU-minutes."]}}